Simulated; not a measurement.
{"material": "P4/nmm PrSF(001) on I4/mmm Ba₄Sb₂O(001)", "family": "junctions of semiconductors and insulators", "design": {"substrate": "Ba4Sb2O", "film": "PrSF", "fit": 1}, "method": "One abrupt interface between two stoichiometric slabs in vacuum, at 0 K, with the film strained to the substrate. Indices are on the axes of each space group's standard setting. Each crystal was relaxed beforehand in r²SCAN+rVV10 in VASP. The learned potential PET-MAD ranked its faces and endings, and with D3 chose the arrangement, and but for magnetic metals and some other magnets set the film's thinning and inner displacements and each slab's far face, which DFT holds as they are. r²SCAN+rVV10 in our DFT code (PAW, 480 eV, dipole correction) relaxed up to 6 Å on each side of the interface, and the same atoms of each slab alone, for up to three pairs of endings. The values are those of the pair with the highest work of separation less the cost of its two cuts, which is the potential's less what the bare slabs gain in DFT. Band edges are those of the unstrained bulk crystals in HSE06, plus any spin–orbit shift from r²SCAN in VASP, lined up by the atoms' potentials in each slab's middle, and followed to the interface along any field there.", "check_against_measurements": {"summary": "The valence offsets were compared with published measurements on 103 pairs, whatever face was measured, and the conduction offsets on 40, many of them derived from measured gaps. They were 0.91 and 0.93 eV off (root mean square). Half of the valence offsets were within 0.38 eV, but 19 missed by over 1 eV, and the worst by 3.9 eV. Sorted afterwards, those with a face that is said to be made neutral by a partly filled plane, or with a warning of a field, did no better than predicting no change, and those with a gap of over 6 eV were about 1.2 eV off. The work and the dipole are unchecked. About a fifth of the library was added after this comparison: most of its magnets, ordered alloys and semimetals, every crystal of over 24 atoms, and those with Pr, Nd or a noble gas.", "properties": {"valence offset": {"bar": "missed, with a mean error in a change of 0.92 eV, against a bar of 0.35 and 1.76 for predicting no change", "least_change_taken_as_resolved": "0.95 eV"}, "conduction offset": {"bar": "missed, with a mean error in a change of 0.70 eV, against a bar of 0.35 and 1.42 for predicting no change", "least_change_taken_as_resolved": "0.95 eV"}}}, "known_limit": "Our DFT code often warns that a k-mesh, which is shifted off Γ, lacks the crystal's symmetry. For 107 bulk crystals with that warning, the HSE06 gaps were within 0.1 eV of VASP's. Its effect on the slabs is untested.", "warnings": ["The 4f electrons of Pr are held in the core, as for a trivalent atom, by pslibrary's PAW files with an added f projector that was set by agreement with VASP.", "In real PrSF, 4f levels can lie inside this gap, which may then be narrower, and neither code has them.", "Nothing tests how far the two crystals would react in time, or whether this interface could be grown. Other faces, endings or oxygen contents can give very different values."], "caution": "Some of these results are doubtful; see the notes after them.", "substrate": {"formula": "Ba4Sb2O", "space_group": "I4/mmm", "lattice_lengths_A": [5.251, 5.251, 18.231], "face": "(001)", "cells_in_the_ending": 1, "outer_planes_before_relaxing": "Ba, Sb at 0.6 Å", "on_the_relaxed_bare_face": "each element's outermost atom lies at a depth of 0.0 Å for Ba, 0.5 Å for Sb and 2.6 Å for O", "hse06_gap_eV": 0.96, "r2scan_rvv10_gap_without_spin_orbit_coupling_eV": 0.91, "spin_orbit_coupling_included": true, "bare_ionisation_energy_eV": 3.45, "bare_electron_affinity_eV": 2.49}, "film": {"formula": "PrSF", "space_group": "P4/nmm", "lattice_lengths_A": [3.972, 3.972, 6.928], "face": "(001)", "cells_in_the_ending": 1, "outer_planes_before_relaxing": "S, Pr at 0.8 Å, F₂ at 2.4 Å", "on_the_relaxed_bare_face": "each element's outermost atom lies at a depth of 0.0 Å for S, 0.9 Å for Pr and 2.3 Å for F", "note": "The lattice lengths are the unstrained crystal's, and the bare levels the strained film's.", "hse06_gap_eV": 2.08, "r2scan_rvv10_gap_without_spin_orbit_coupling_eV": 1.63, "spin_orbit_coupling_included": true, "bare_ionisation_energy_eV": 6.86, "bare_electron_affinity_eV": 4.78}, "fit": "8 cells of PrSF(001) on 5 of Ba₄Sb₂O(001), with [1-10] along [2-10], in 137.9 Å² and 249 atoms; the film is strained by +4.5% and +4.5% in the plane and −5.1% along its normal", "values": {"valence_offset_eV": -2.88, "conduction_offset_eV": -1.76, "work_of_separation_J_per_m2": 0.44, "shortest_distance_across_A": 3.06, "interface_dipole_eV": 0.53, "alignment": "a broken gap (type III), with the lower conduction edge in PrSF and the higher valence edge in Ba₄Sb₂O"}, "standard_errors": {"valence_offset_eV": 0.2, "conduction_offset_eV": 0.2, "interface_dipole_eV": 0.2}, "definitions": {"valence_offset_eV": "The film's valence edge less the substrate's.", "conduction_offset_eV": "The film's conduction edge less the substrate's.", "work_of_separation_J_per_m2": "The energy to part the interface into two relaxed slabs, with the film still strained.", "shortest_distance_across_A": "The shortest distance between an atom of the substrate and one of the film.", "interface_dipole_eV": "How far joining raises the film's levels against the substrate's, from where a common vacuum level puts them.", "standard_errors": "Rough allowances for tied endings, a field in a slab, charge in r²SCAN's bands or a semimetal's gap on the k-mesh. They aren't statistical, and leave out the method's own error."}, "search": ["the learned potential PET-MAD, with D3's dispersion, relaxed 32 placings, and has a work of separation of 0.50 J/m² for this one", "Ba₄Sb₂O ends, before relaxing and in one cell of its face, in Ba, Sb at 0.6 Å", "PrSF ends, before relaxing and in one cell of its face, in S, Pr at 0.8 Å, F₂ at 2.4 Å", "the potential has no spin, and was given La in place of Pr"], "other_endings": [], "bonding": "shortest distance across 3.06 Å (S–Ba, the film's atom first); contacts within 1.17 times their covalent radii and 0.7 Å of both atoms' shortest: S–Ba 5.1 per nm² at 3.06–3.68 Å", "structure": {"cell_A": [[5.251, 10.503, 0.0], [-10.503, 5.251, 0.0], [0.0, 0.0, 60.48]], "symbols": "Ba Sb Ba Ba O Sb Ba Ba Sb Ba Ba O Sb Ba Ba Sb Ba Ba O Sb Ba Ba Sb Ba Ba O Sb Ba Ba Sb Ba Ba O Sb Ba Ba Sb Ba Ba O Sb Ba Ba Sb Ba Ba O Sb Ba Ba Sb Ba Ba O Sb Ba Ba Sb Ba Ba O Sb Ba Ba Sb Ba Ba O Sb Ba Ba Sb Ba Ba O Sb Ba Ba Sb Ba Ba O Sb Ba Ba Sb Ba Ba O Sb Ba Ba Sb Ba Ba O Sb Ba Ba Sb Ba Ba O Sb Ba S Pr F F Pr S S Pr F F Pr S S Pr F F Pr S S Pr F F Pr S S Pr F F Pr S S Pr F F Pr S S Pr F F Pr S S Pr F F Pr S S Pr F F Pr S S Pr F F Pr S S Pr F F Pr S S Pr F F Pr S S Pr F F Pr S S Pr F F Pr S S Pr F F Pr S S Pr F F Pr S S Pr F F Pr S S Pr F F Pr S S Pr F F Pr S S Pr F F Pr S S Pr F F Pr S S Pr F F Pr S S Pr F F Pr S S Pr F F Pr S", "substrate_atoms": 105, "positions_from_the_learned_potential_A": [[-0.0, 10.51, 7.45], [-2.62, 7.88, 8.02], [-2.63, 5.25, 10.44], [-5.25, 7.88, 10.44], [-5.25, 5.25, 10.09], [-2.63, 7.88, 13.08], [-5.25, 5.25, 13.68], [-2.63, 7.88, 16.57], [-0.0, 10.5, 17.17], [-5.25, 7.88, 19.68], [-2.63, 5.25, 19.68], [-2.63, 7.88, 19.68], [-5.25, 5.25, 22.19], [-2.63, 7.88, 22.79], [-0.0, 10.5, 25.69], [-2.63, 7.88, 26.29], [-2.63, 5.25, 28.8], [-5.26, 7.89, 28.8], [-5.25, 5.25, 28.52], [-2.66, 7.86, 31.19], [-5.35, 5.23, 32.01], [-5.25, 5.25, 7.45], [-2.62, 13.13, 8.02], [-2.63, 10.5, 10.44], [-5.25, 13.13, 10.44], [-5.25, 10.5, 10.09], [-2.63, 13.13, 13.08], [-5.25, 10.5, 13.68], [-2.63, 13.13, 16.57], [-5.25, 5.25, 17.17], [-5.25, 13.13, 19.68], [-2.63, 10.5, 19.68], [-2.63, 13.13, 19.68], [-5.25, 10.5, 22.19], [-2.63, 13.13, 22.79], [-5.25, 5.25, 25.69], [-2.63, 13.13, 26.29], [-2.61, 10.49, 28.83], [-5.21, 13.1, 28.74], [-5.25, 10.5, 28.48], [-2.59, 13.24, 31.32], [-5.32, 10.58, 32.1], [-5.25, 10.51, 7.45], [-7.88, 7.88, 8.02], [-7.88, 5.25, 10.44], [0.0, 2.63, 10.44], [-10.5, 5.25, 10.09], [-7.88, 7.88, 13.08], [-10.5, 5.25, 13.68], [-7.88, 7.88, 16.57], [-5.25, 10.5, 17.17], [-0.0, 2.63, 19.68], [-7.88, 5.25, 19.68], [-7.88, 7.88, 19.68], [-10.5, 5.25, 22.19], [-7.88, 7.88, 22.79], [-5.25, 10.5, 25.69], [-7.88, 7.88, 26.29], [-7.87, 5.27, 28.73], [-0.03, 2.62, 28.73], [-5.25, 15.75, 28.51], [-8.0, 7.85, 31.32], [-5.22, 15.71, 31.79], [-0.0, 0.0, 7.45], [2.63, 7.88, 8.02], [2.62, 5.25, 10.44], [0.0, 7.88, 10.44], [0.01, 5.25, 10.09], [2.63, 7.88, 13.08], [0.0, 5.25, 13.68], [2.63, 7.88, 16.57], [5.25, 10.5, 17.17], [0.0, 7.88, 19.68], [2.63, 5.25, 19.68], [2.63, 7.88, 19.68], [0.0, 5.25, 22.19], [2.63, 7.88, 22.79], [5.25, 10.5, 25.69], [2.63, 7.88, 26.29], [2.63, 5.25, 28.79], [0.0, 7.87, 28.86], [0.01, 5.25, 28.5], [2.79, 7.85, 31.34], [0.03, 5.04, 32.08], [-0.0, 5.25, 7.45], [-2.62, 2.63, 8.02], [2.62, 10.5, 10.44], [-5.25, 2.63, 10.44], [0.01, 10.5, 10.09], [-2.63, 2.63, 13.08], [0.0, 10.5, 13.68], [-2.63, 2.63, 16.57], [-0.0, 5.25, 17.17], [-5.25, 2.63, 19.68], [2.63, 10.5, 19.68], [-2.63, 2.63, 19.68], [0.0, 10.5, 22.19], [-2.63, 2.63, 22.79], [-0.0, 5.25, 25.69], [-2.63, 2.63, 26.29], [2.62, 10.45, 28.75], [0.01, 13.12, 28.78], [0.0, 10.5, 28.48], [-2.59, 2.48, 31.32], [0.15, 10.66, 32.16], [-9.07, 7.75, 53.03], [-7.76, 10.37, 52.18], [0.78, 4.46, 50.62], [-7.11, 8.4, 50.62], [-9.08, 7.74, 49.07], [-7.76, 10.37, 48.29], [-9.08, 7.75, 46.22], [-7.76, 10.37, 45.46], [0.77, 4.46, 43.97], [-7.11, 8.4, 43.97], [-9.08, 7.75, 42.48], [-7.76, 10.37, 41.71], [-9.08, 7.75, 39.65], [-7.76, 10.37, 38.91], [0.85, 4.45, 37.29], [-7.14, 8.34, 37.24], [-9.01, 7.78, 35.61], [-7.73, 10.39, 34.8], [-6.45, 13.0, 53.03], [-5.13, 15.62, 52.18], [3.4, 9.72, 50.62], [-4.48, 13.65, 50.62], [-6.45, 13.0, 49.07], [-5.14, 15.62, 48.29], [-6.45, 13.0, 46.22], [-5.14, 15.62, 45.46], [3.4, 9.72, 43.97], [-4.48, 13.65, 43.97], [-6.45, 13.0, 42.48], [-5.14, 15.62, 41.71], [-6.45, 13.0, 39.65], [-5.13, 15.63, 38.81], [3.39, 9.74, 37.2], [-4.5, 13.65, 37.18], [-6.52, 12.99, 35.61], [-5.15, 15.64, 34.82], [-2.51, 14.31, 53.03], [-6.45, 6.43, 52.18], [-8.41, 5.78, 50.62], [-5.79, 4.46, 50.62], [-2.52, 14.31, 49.07], [-6.45, 6.43, 48.29], [-2.51, 14.31, 46.22], [-6.45, 6.43, 45.46], [-8.42, 5.78, 43.97], [-5.79, 4.46, 43.97], [-2.51, 14.31, 42.48], [-6.45, 6.43, 41.71], [-2.51, 14.31, 39.65], [-6.51, 6.38, 38.9], [-8.41, 5.75, 37.18], [-5.81, 4.38, 37.28], [-2.51, 14.23, 35.6], [-6.27, 6.3, 34.85], [-3.82, 5.12, 53.03], [-2.51, 7.74, 52.18], [-4.47, 7.09, 50.62], [-1.86, 5.77, 50.62], [-3.83, 5.12, 49.07], [-2.51, 7.75, 48.29], [-3.82, 5.12, 46.22], [-2.51, 7.75, 45.46], [-4.48, 7.09, 43.97], [-1.86, 5.78, 43.97], [-3.83, 5.12, 42.48], [-2.51, 7.75, 41.71], [-3.82, 5.12, 39.65], [-2.52, 7.74, 38.96], [-4.54, 7.05, 37.41], [-1.82, 5.72, 37.43], [-3.78, 5.16, 35.98], [-2.5, 7.73, 35.18], [-5.14, 9.06, 53.03], [-3.82, 11.68, 52.18], [-5.79, 11.03, 50.62], [-3.17, 9.71, 50.62], [-5.14, 9.06, 49.07], [-3.82, 11.68, 48.29], [-5.14, 9.06, 46.22], [-3.82, 11.69, 45.46], [-5.79, 11.03, 43.97], [-3.17, 9.71, 43.97], [-5.14, 9.06, 42.48], [-3.82, 11.68, 41.71], [-5.14, 9.06, 39.65], [-3.87, 11.74, 38.91], [-5.85, 11.04, 37.31], [-3.21, 9.77, 37.42], [-5.12, 9.04, 35.98], [-3.96, 11.51, 34.86], [-1.2, 10.37, 53.03], [0.12, 12.99, 52.18], [-1.85, 12.34, 50.62], [0.77, 11.02, 50.62], [-1.2, 10.37, 49.07], [0.11, 13.0, 48.29], [-1.2, 10.37, 46.22], [0.12, 13.0, 45.46], [-1.86, 12.34, 43.97], [0.77, 11.03, 43.97], [-1.2, 10.37, 42.48], [0.11, 13.0, 41.71], [-1.2, 10.37, 39.65], [0.11, 13.0, 38.91], [-1.93, 12.38, 37.26], [0.79, 11.09, 37.33], [-1.23, 10.35, 36.02], [0.06, 12.89, 34.79], [2.74, 11.69, 53.03], [-1.19, 3.8, 52.18], [-3.16, 3.15, 50.62], [-0.54, 1.83, 50.62], [2.74, 11.68, 49.07], [-1.2, 3.81, 48.29], [2.74, 11.68, 46.22], [-1.2, 3.81, 45.46], [-3.17, 3.15, 43.97], [-0.54, 1.84, 43.97], [2.74, 11.69, 42.48], [-1.2, 3.81, 41.71], [2.74, 11.68, 39.65], [-1.15, 3.75, 38.91], [-3.13, 3.11, 37.23], [-0.52, 1.86, 37.19], [2.7, 11.74, 35.63], [-1.07, 4.0, 34.86], [0.12, 6.44, 53.03], [1.43, 9.06, 52.18], [-0.54, 8.4, 50.62], [2.08, 7.08, 50.62], [0.11, 6.43, 49.07], [1.43, 9.06, 48.29], [0.11, 6.43, 46.22], [1.43, 9.06, 45.46], [-0.54, 8.4, 43.97], [2.08, 7.09, 43.97], [0.11, 6.43, 42.48], [1.43, 9.06, 41.71], [0.11, 6.43, 39.65], [1.49, 9.1, 38.92], [-0.48, 8.43, 37.43], [2.12, 7.15, 37.26], [0.1, 6.48, 36.01], [1.24, 9.2, 34.87]], "relaxed_positions_A": [[-0.0, 10.51, 7.45], [-2.62, 7.88, 8.02], [-2.63, 5.25, 10.44], [-5.25, 7.88, 10.44], [-5.25, 5.25, 10.09], [-2.63, 7.88, 13.08], [-5.25, 5.25, 13.68], [-2.63, 7.88, 16.57], [0.0, 10.5, 17.17], [-5.25, 7.88, 19.68], [-2.63, 5.25, 19.68], [-2.63, 7.88, 19.68], [-5.25, 5.25, 22.19], [-2.63, 7.88, 22.79], [0.0, 10.5, 25.69], [-2.63, 7.88, 26.29], [-2.63, 5.26, 28.82], [-5.25, 7.9, 28.8], [-5.26, 5.25, 28.66], [-2.64, 7.89, 31.27], [-5.41, 5.29, 31.93], [-5.25, 5.25, 7.45], [-2.62, 13.13, 8.02], [-2.63, 10.5, 10.44], [-5.25, 13.13, 10.44], [-5.25, 10.5, 10.09], [-2.63, 13.13, 13.08], [-5.25, 10.5, 13.68], [-2.63, 13.13, 16.57], [-5.25, 5.25, 17.17], [-5.25, 13.13, 19.68], [-2.63, 10.5, 19.68], [-2.63, 13.13, 19.68], [-5.25, 10.5, 22.19], [-2.63, 13.13, 22.79], [-5.25, 5.25, 25.69], [-2.63, 13.13, 26.29], [-2.61, 10.51, 28.83], [-5.23, 13.11, 28.73], [-5.25, 10.51, 28.56], [-2.61, 13.24, 31.4], [-5.3, 10.65, 32.04], [-5.25, 10.51, 7.45], [-7.88, 7.88, 8.02], [-7.88, 5.25, 10.44], [0.0, 2.63, 10.44], [-10.5, 5.25, 10.09], [-7.88, 7.88, 13.08], [-10.5, 5.25, 13.68], [-7.88, 7.88, 16.57], [-5.25, 10.5, 17.17], [0.0, 2.63, 19.68], [-7.88, 5.25, 19.68], [-7.88, 7.88, 19.68], [-10.5, 5.25, 22.19], [-7.88, 7.88, 22.79], [-5.25, 10.5, 25.69], [-7.88, 7.88, 26.29], [-7.87, 5.27, 28.72], [-0.02, 2.63, 28.72], [-5.25, 15.75, 28.6], [-7.98, 7.87, 31.36], [-5.24, 15.73, 31.75], [-0.0, 0.0, 7.45], [2.63, 7.88, 8.02], [2.62, 5.25, 10.44], [0.0, 7.88, 10.44], [0.01, 5.25, 10.09], [2.63, 7.88, 13.08], [0.0, 5.25, 13.68], [2.63, 7.88, 16.57], [5.25, 10.5, 17.17], [0.0, 7.88, 19.68], [2.63, 5.25, 19.68], [2.63, 7.88, 19.68], [0.0, 5.25, 22.19], [2.63, 7.88, 22.79], [5.25, 10.5, 25.69], [2.63, 7.88, 26.29], [2.62, 5.25, 28.79], [0.0, 7.87, 28.84], [-0.0, 5.25, 28.62], [2.73, 7.86, 31.36], [0.01, 5.05, 32.01], [-0.0, 5.25, 7.45], [-2.62, 2.63, 8.02], [2.62, 10.5, 10.44], [-5.25, 2.63, 10.44], [0.01, 10.5, 10.09], [-2.63, 2.63, 13.08], [0.0, 10.5, 13.68], [-2.63, 2.63, 16.57], [0.0, 5.25, 17.17], [-5.25, 2.63, 19.68], [2.63, 10.5, 19.68], [-2.63, 2.63, 19.68], [0.0, 10.5, 22.19], [-2.63, 2.63, 22.79], [0.0, 5.25, 25.69], [-2.63, 2.63, 26.29], [2.62, 10.47, 28.73], [0.01, 13.12, 28.8], [-0.0, 10.5, 28.54], [-2.61, 2.52, 31.35], [0.19, 10.59, 32.11], [-9.07, 7.75, 52.87], [-7.76, 10.37, 52.03], [0.78, 4.46, 50.47], [-7.11, 8.39, 50.47], [-9.08, 7.74, 48.92], [-7.76, 10.37, 48.14], [-9.08, 7.74, 46.07], [-7.76, 10.37, 45.31], [0.77, 4.46, 43.82], [-7.11, 8.4, 43.82], [-9.08, 7.75, 42.33], [-7.76, 10.37, 41.56], [-9.08, 7.74, 39.5], [-7.76, 10.37, 38.76], [0.85, 4.46, 37.23], [-7.13, 8.34, 37.17], [-9.02, 7.77, 35.58], [-7.73, 10.39, 34.8], [-6.45, 13.0, 52.87], [-5.13, 15.62, 52.03], [3.4, 9.71, 50.47], [-4.48, 13.65, 50.47], [-6.46, 12.99, 48.92], [-5.14, 15.62, 48.14], [-6.45, 13.0, 46.07], [-5.14, 15.62, 45.31], [3.39, 9.72, 43.82], [-4.48, 13.65, 43.82], [-6.45, 13.0, 42.33], [-5.14, 15.62, 41.56], [-6.45, 13.0, 39.5], [-5.13, 15.63, 38.67], [3.38, 9.73, 37.14], [-4.5, 13.64, 37.13], [-6.51, 12.99, 35.61], [-5.16, 15.64, 34.81], [-2.51, 14.31, 52.87], [-6.45, 6.43, 52.03], [-8.41, 5.78, 50.47], [-5.79, 4.46, 50.47], [-2.52, 14.31, 48.92], [-6.45, 6.43, 48.14], [-2.51, 14.31, 46.07], [-6.45, 6.43, 45.31], [-8.42, 5.78, 43.82], [-5.8, 4.46, 43.82], [-2.51, 14.31, 42.33], [-6.45, 6.43, 41.56], [-2.51, 14.31, 39.5], [-6.5, 6.38, 38.74], [-8.4, 5.76, 37.12], [-5.79, 4.39, 37.21], [-2.5, 14.23, 35.54], [-6.27, 6.3, 34.83], [-3.82, 5.12, 52.87], [-2.51, 7.74, 52.03], [-4.47, 7.09, 50.47], [-1.86, 5.77, 50.47], [-3.83, 5.12, 48.92], [-2.51, 7.74, 48.14], [-3.83, 5.12, 46.07], [-2.51, 7.75, 45.31], [-4.48, 7.09, 43.82], [-1.86, 5.77, 43.82], [-3.83, 5.12, 42.33], [-2.51, 7.74, 41.56], [-3.83, 5.12, 39.5], [-2.52, 7.74, 38.78], [-4.54, 7.05, 37.31], [-1.82, 5.71, 37.33], [-3.79, 5.14, 35.89], [-2.49, 7.72, 35.18], [-5.14, 9.06, 52.87], [-3.82, 11.68, 52.03], [-5.79, 11.03, 50.47], [-3.17, 9.71, 50.47], [-5.14, 9.06, 48.92], [-3.82, 11.68, 48.14], [-5.14, 9.06, 46.07], [-3.82, 11.68, 45.31], [-5.8, 11.03, 43.82], [-3.17, 9.71, 43.82], [-5.14, 9.06, 42.33], [-3.82, 11.68, 41.56], [-5.14, 9.06, 39.5], [-3.87, 11.73, 38.75], [-5.85, 11.03, 37.24], [-3.21, 9.76, 37.32], [-5.13, 9.03, 35.9], [-3.96, 11.51, 34.85], [-1.2, 10.37, 52.87], [0.12, 12.99, 52.03], [-1.85, 12.34, 50.47], [0.77, 11.02, 50.47], [-1.2, 10.37, 48.92], [0.11, 13.0, 48.14], [-1.2, 10.37, 46.07], [0.11, 13.0, 45.31], [-1.86, 12.34, 43.82], [0.77, 11.03, 43.82], [-1.2, 10.37, 42.33], [0.11, 13.0, 41.56], [-1.2, 10.37, 39.5], [0.11, 13.0, 38.75], [-1.93, 12.37, 37.19], [0.78, 11.09, 37.26], [-1.23, 10.36, 35.95], [0.07, 12.9, 34.8], [2.74, 11.68, 52.87], [-1.2, 3.8, 52.03], [-3.16, 3.15, 50.47], [-0.54, 1.83, 50.47], [2.73, 11.68, 48.92], [-1.2, 3.81, 48.14], [2.74, 11.68, 46.07], [-1.2, 3.81, 45.31], [-3.17, 3.15, 43.82], [-0.54, 1.84, 43.82], [2.74, 11.68, 42.33], [-1.2, 3.81, 41.56], [2.74, 11.68, 39.5], [-1.16, 3.75, 38.76], [-3.12, 3.13, 37.17], [-0.53, 1.86, 37.14], [2.71, 11.72, 35.63], [-1.06, 4.0, 34.85], [0.12, 6.43, 52.87], [1.43, 9.05, 52.03], [-0.54, 8.4, 50.47], [2.08, 7.08, 50.47], [0.11, 6.43, 48.92], [1.43, 9.06, 48.14], [0.11, 6.43, 46.07], [1.43, 9.06, 45.31], [-0.54, 8.4, 43.82], [2.08, 7.09, 43.82], [0.11, 6.43, 42.33], [1.43, 9.06, 41.56], [0.11, 6.43, 39.5], [1.48, 9.1, 38.76], [-0.49, 8.43, 37.34], [2.11, 7.15, 37.19], [0.11, 6.47, 35.94], [1.25, 9.19, 34.86]], "largest_force_eV_per_A": 0.076}, "notes_on_the_results": {"warnings": ["The slab of Ba₄Sb₂O carries a field, by which its levels are put 0.30 eV higher at the interface than in its middle. The values are less sure for that.", "The slab of PrSF carries a field, by which its levels are put 0.15 eV lower at the interface than in its middle. The values are less sure for that.", "In the slab of PrSF, the elements' potentials have shifted from the bulk's by amounts that differ by 0.30 eV, and their mean places its edges.", "In r²SCAN's narrower gaps the two crystals' bands overlap, so charge that passes between them may make the offsets too small."]}, "run_times": ["structure search with the learned potential PET-MAD and D3 (249 atoms): 258 s on 16 vCPUs (AMD EPYC).", "r²SCAN+rVV10 potentials and edges of a bulk crystal in our DFT code, 2 runs (6 to 7 atoms): 6 to 7 s each on 16 vCPUs (AMD EPYC, Intel Xeon).", "HSE06 band edges of a bulk crystal in our DFT code (7 atoms): 7 s on 16 vCPUs (AMD EPYC).", "HSE06 band edges of a bulk crystal in our DFT code (6 atoms): 21 s on 16 vCPUs (Intel Xeon).", "r²SCAN+rVV10 relaxation of a slab in our DFT code, 3 runs (105 to 249 atoms): 236 to 2,243 s each on 16 vCPUs (Intel Xeon).", "r²SCAN+rVV10 single point of a slab in our DFT code, 3 runs (105 to 249 atoms): 158 to 643 s each on 16 vCPUs (Intel Xeon)."]}